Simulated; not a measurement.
{"series": "Adsorption of OHx on bare monoclinic ZrO₂(-111)", "what_changes": "the number of H", "about": "These values are gathered from the members' own records, and the series may have further members that aren't given here. A pair of members is compared in the methods that have both. The methods disagree on it if two put it in opposite orders, each by more than any stated margin, and it's otherwise too close to tell if one is within that margin. Signs are counted likewise. A percentage is null where the mean size is within the margin. Agreement between methods doesn't show that they're right.", "quantities": [{"quantity": "adsorption energy, in eV", "methods_and_checks": ["Plane-wave PAW DFT, with one adsorbate in a periodic slab's cell. A learned potential proposed the poses, r²SCAN+rVV10 relaxed the best, and the other functionals took its lowest structure, which they relaxed again on metals and left as it was elsewhere, so another form may be lower in them. Each value is for the lowest structure found in which the adsorbate stays whole, counted from the clean slab and the free adsorbate, and is negative for binding. A member that reacted in every start, or in effect in its lowest structure, is missing. Reactions weren't searched for and no barrier was calculated, so a member with no remark on a lower product may be only metastable too. Members can also differ in their cell, as each one's coverage shows, and unlike surfaces in their slab's thickness and in how fully they're ended."], "members": [{"member": "O", "note": "0.8 per nm²; O bonded to the surface's Zr at 2.21 Å; its class is unchecked against measurements", "r²SCAN+rVV10": -2.77, "rev-vdW-DF2": -3.03, "RPBE-D3": -2.57, "HSE06-D3": -2.59, "ωB97M-V": -2.64}, {"member": "OH", "note": "0.8 per nm²; O bonded to the surface's Zr at 2.17 Å; its class is unchecked against measurements", "r²SCAN+rVV10": -1.9, "rev-vdW-DF2": -1.87, "RPBE-D3": -1.55, "HSE06-D3": -1.66, "ωB97M-V": -1.81}, {"member": "H2O", "note": "0.8 per nm²; O bonded to the surface's Zr at 2.26 Å, hydrogen-bonded; the search also met a lower product of a reaction, at -1.52 eV in r²SCAN+rVV10", "r²SCAN+rVV10": -1.34, "rev-vdW-DF2": -1.18, "RPBE-D3": -1.02, "HSE06-D3": -1.27, "ωB97M-V": -1.31}], "agreement": {"margin": 0.05, "all methods": {"on_each_member's_sign": {"agree": 3, "disagree": 0}, "on_each_pair's_order": {"agree": 3, "disagree": 0}}, "rev-vdW-DF2 against r²SCAN+rVV10": {"on_each_member's_sign": {"agree": 3, "disagree": 0}, "on_each_pair's_order": {"agree": 3, "disagree": 0}, "mean_difference": -0.0233, "mean_absolute_difference_as_percent_of_the_mean_size": 7.5, "mean_absolute_difference_in_changes_between_members_as_percent_of_their_mean_size": 29.4}, "RPBE-D3 against r²SCAN+rVV10": {"on_each_member's_sign": {"agree": 3, "disagree": 0}, "on_each_pair's_order": {"agree": 3, "disagree": 0}, "mean_difference": 0.29, "mean_absolute_difference_as_percent_of_the_mean_size": 14.5, "mean_absolute_difference_in_changes_between_members_as_percent_of_their_mean_size": 10.5}, "HSE06-D3 against r²SCAN+rVV10": {"on_each_member's_sign": {"agree": 3, "disagree": 0}, "on_each_pair's_order": {"agree": 3, "disagree": 0}, "mean_difference": 0.163, "mean_absolute_difference_as_percent_of_the_mean_size": 8.2, "mean_absolute_difference_in_changes_between_members_as_percent_of_their_mean_size": 11.9}, "ωB97M-V against r²SCAN+rVV10": {"on_each_member's_sign": {"agree": 3, "disagree": 0}, "on_each_pair's_order": {"agree": 3, "disagree": 0}, "mean_difference": 0.0833, "mean_absolute_difference_as_percent_of_the_mean_size": 4.2, "mean_absolute_difference_in_changes_between_members_as_percent_of_their_mean_size": 7.0}}}]}